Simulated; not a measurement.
{"what": "the Se 3d XPS line, atom by atom", "series": ["the Se 3d line in this stack, by the atom's bonds and depth, with typical atoms of the commonest and the most unlike bondings"], "stack": "amorphous Al₂O₃ on monolayer WSe₂", "model": "The clean cell has 220 atoms and is 13.2 × 11.4 Å in the plane. It repeats 6 Å of monolayer WSe₂ and 13 Å of amorphous Al₂O₃, with no vacuum. The periodic stack alternates unstrained monolayer WSe₂ with amorphous Al₂O₃, whose outermost O atoms are 11 Å apart, across van der Waals gaps. The oxide's faces have 2.7 H atoms per nm², in six hydroxyl groups and one water molecule that is bound to Al. The oxide was melted and quenched alone, between flat walls, on the learned potential NEP89, and then annealed on the learned potential PET-MAD, while a restraint kept the film from polarising along the normal. This one was chosen from 8 that r²SCAN+rVV10 relaxed, by their energies, gaps, built-in fields and odd coordinations. r²SCAN+rVV10 aged it by keeping whichever of 126 local disturbances lowered it, and relaxed its atoms and its period. It is one model of many possible local structures.", "method": "XPS binding energies by ΔSCF in VASP 6.6.1, with plane waves to 420 eV and PAW potentials, in the screened hybrid HSE06, the meta-GGA r²SCAN and the GGA PBEsol, each self-consistent. A binding energy is the total energy with one core electron taken from one atom, less the ground state's, with the atoms held. The valence electrons relax about the hole. The hole is spherical and has no spin, and the other core electrons are frozen, so there are no multiplets, spin–orbit splittings, satellites or widths. The structures were relaxed beforehand in our DFT code's HSE06 with D3(BJ). The runs have the one k-point (¼, ¼, ¼). The electron leaves the cell, and the hole's periodic images are removed by this study's own solution of Komsa and Pasquarello's model, with the layers' calculated optical permittivities. That leaves a lone hole at its nearest interface, with the thick layer on each side going on for ever, and with any layer of under 8.5 Å between them as it is. No layer has free carriers. That model has 0.9 Å of vacuum on each side of the monolayer, which best fitted the calculated potential about holes in such stacks. The PAW files are Al_GW, H, O, Se_GW and W_sv_GW. VASP's warning from BRMIX comes once, as a charged cell's run starts from neutral atoms' densities, and is harmless there. Where mixing didn't settle, a run went on by direct minimisation, and any error from FEXCP is that first try's.", "known_errors": "Against measurements, this study's HSE06 values (r²SCAN's at metals) were off on average by 0.32 eV (28.4%) in 55 shifts of atoms at interfaces or defects (with the right sign in 50 of the 51 of 0.3 eV or more), 0.33 eV (12.1%) in 16 shifts between layers (with the right sign in 16 of the 16 of 0.3 eV or more) and 0.42 eV (42% of a typical shift of 1 eV) in 38 lines counted from another element's or from a metal's Fermi level. Our marks are 25% with nine right signs in ten for each of the first two groups, and 0.5 eV for the third. By those, the first misses. Without GeO₂'s values, whose miss led us to change Ge's PAW file, the first group was 0.29 eV (26.6%) off, and the first misses. 49 more measured values have no calculated one. A measured peak's assignment to a bonding is itself often inferred, and some were measured on another shell, as Ga's and Ge's 3d. As a test of the frozen core, HSE06's shifts between gas molecules were set against all-electron ΔSCF in PySCF: Se 3d was, in one shift, 0.06 eV (2%) too small. In r²SCAN, a cell of twice the area moved six shifts in three clean stacks by up to 0.04 eV (4% of a shift of 1 eV), and a 4 × 4 mesh of k-points by up to 0.01. A shift between two layers includes this model's interface dipole. Its error can only be judged from the band offsets, which have the functional's own error too.", "conventions": "A shift is positive where the binding energy is higher, and counts from a layer's mean line in the clean stack: Se 3d from that of the monolayer WSe₂. A mean line is that of the layer's regular inner atoms, with their mean initial state and the mean screening of up to three of them. A shift's initial-state part is that of the core's Kohn–Sham level in the ground state, and its final-state part is the rest, which comes from how the hole is screened. Each binding energy is calculated as a difference from the same line in a gas. A shift uses no measured value. The valence edge of monolayer WSe₂ is the lone sheet's, at the layer's middle in the clean stack, in each functional's own bands, and a crystal's includes spin–orbit coupling. Its distance from this cell's last filled level is our DFT code's, with r²SCAN's for PBEsol. A measurement from the Fermi level is higher by that level's height over the edge. An IAO charge is an atom's charge in our DFT code's intrinsic atomic orbitals, in HSE06, without the hole. Atoms keep their numbers in the clean stack. A depth counts from the plane that divides two layers, which an interface's own atoms can lie on either side of. Interface 1 is monolayer WSe₂ under amorphous Al₂O₃. Interface 2 is monolayer WSe₂ over amorphous Al₂O₃.", "mean_lines": [{"line": "Se 3d", "layer": "monolayer WSe₂", "inner_atoms": 32, "of_which_a_hole_counts_in_the_mean": 1, "shift_eV": "the zero", "Se 3d binding energy from the valence edge of monolayer WSe₂, less that of gaseous H₂Se from the vacuum, eV": {"HSE06": -8.34, "r²SCAN": -8.28, "PBEsol": -8.04}, "standard_deviation_of_their_initial_state_shifts_in_PBEsol_eV": 0.05, "slope_of_the_layer's_initial_state_shifts_along_z_in_PBEsol_eV_per_nm": 0.05, "part of the line that is screening by the other layers, in the continuum model, eV": 0.18}], "atoms_with_a_hole": [{"atom": "Se7", "place": "1.6 Å into the monolayer WSe₂ from interface 1", "bonds_angstrom": {"W6": 2.52, "W20": 2.522, "W17": 2.523}, "bond_angles_degrees": [81, 82, 82], "iao_charge": -0.14, "Se 3d shift, eV": {"HSE06": 0.01, "r²SCAN": 0.01, "PBEsol": 0.01}, "parts_of_PBEsol's_shift_eV": {"initial_state": 0.01, "final_state": 0.0}}], "PBEsol's initial-state shifts of all the Se atoms, with no hole": [{"layer": "monolayer WSe₂", "bonded_to": "three W", "atoms": 32, "mean_eV": 0.0, "range_eV": [-0.06, 0.15]}], "median minutes for one hole on 32 CPUs, with each functional starting from the last one's orbitals": {"PBEsol": 3.4, "r²SCAN": 3.3, "HSE06": 13.9}, "run_times": ["single points of the ground state in VASP, in PBEsol, then r²SCAN, then HSE06 (220 atoms): 2,645 s on 32 vCPUs (AMD EPYC).", "single points with a core hole in VASP, in PBEsol, then r²SCAN, then HSE06 (220 atoms): 1,232 s on 32 vCPUs (AMD EPYC)."]}